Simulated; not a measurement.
{"formula": "Lu5Sn3O", "space_group": "P6_3/mcm", "property": "orbital make-up of the electronic states", "method": {"name": "r²SCAN, with Löwdin's projections of the states", "program": "our DFT code", "known_error": "In our tests on 61 crystals, our DFT code and VASP agreed within 0.05 eV on a centre and 1 point on a share nine times in ten, but another choice of orbitals often changes a share by 10 to 60% of itself, and typically moves a centre by 0.1 eV, or by 0.3 for an early metal's d and 0.7 for a metal's p."}, "notes": ["Our DFT code projects the states on free atoms' orbitals, made orthogonal by Löwdin's method, and our own script averages over energy, so counts and shares are approximate.", "A shell's centre is the mean energy of the middle 80% of its filled states, over all its element's atoms, and its marks are the means around their 10% and 90% points. Its count includes its share of the bonds, so a formally empty shell has one too.", "What a shell has below the lowest energy that is counted, as in the 2s bands of N, O and F, is left out, so its count can be short.", "Energies are from the Fermi level, and states are counted down to −12 eV, or −17 for Sn 5s. A shell may have gaps between its marks, so its centre is a mean and needn't be a level. Weight in a distant band can pull a mark far out, and the centre too.", "Densities of states are of both spins, and are converged to about 5%, except beside narrow peaks and in dips. Those at the Fermi level are averaged over about 0.1 eV, so beside a steep edge they take in its tail.", "The rest of the states lies in shells that aren't named, such as most elements' outer s, or in no orbital, as between the atoms. Most metals' empty p shells aren't projected on, so their neighbours' counts and shares take in part of that weight.", "The d shell of Lu is wide enough to take in part of the neighbours' states, so its weight in the filled states and at the Fermi level can be too high.", "r²SCAN puts Lu's filled 4f levels too high, so their centre is too shallow.", "These states are calculated without spin–orbit coupling, which would split Lu 4f and Sn 5p."], "caution": "The crystal's structure or ground state is in some doubt; see the notes after the results.", "structure": {"cell": {"a": 8.658, "c": 6.198}, "sites": [["Lu", "4d", "1/3", "2/3", 0], ["Lu", "6g", 0.2245, 0, 0.25], ["Sn", "6g", 0.6023, 0, 0.25], ["O", "2b", 0, 0, 0]], "relaxed_in": "r²SCAN", "starting_structure": "a guess, made by putting other elements into a known structure and scaling its cell"}, "values": {"filled_shells": {"Lu 5d": {"electrons_per_atom": 2.0, "centre_eV": -2.77, "lower_mark_eV": -7.3, "upper_mark_eV": -0.6}, "Lu 4f": {"electrons_per_atom": 14.0, "centre_eV": -5.41, "lower_mark_eV": -5.6, "upper_mark_eV": -5.2}, "Sn 5s": {"electrons_per_atom": 1.2, "centre_eV": -7.93, "lower_mark_eV": -9.1, "upper_mark_eV": -5.0}, "Sn 5p": {"electrons_per_atom": 3.1, "centre_eV": -2.54, "lower_mark_eV": -4.8, "upper_mark_eV": -1.1}, "O 2p": {"electrons_per_atom": 4.9, "centre_eV": -5.78, "lower_mark_eV": -6.6, "upper_mark_eV": -4.1}}, "states_at_the_fermi_level_per_eV_per_atom": 0.31, "mean_states_per_eV_per_atom_in_ranges_from_the_fermi_level": {"−1.5 to 0 eV": 0.43, "−0.3 to 0 eV": 0.27, "0 to 0.3 eV": 0.39, "0 to 1.5 eV": 0.52}, "shares_at_the_fermi_level_percent": {"Lu 5d": 85, "Sn 5p": 6, "O 2p": 1, "the rest": 8}, "states_at_the_fermi_level_per_eV_per_atom_of_its_element": {"Lu 5d": 0.47, "Lu 4f": 0.001, "Sn 5s": 0.004, "Sn 5p": 0.052, "O 2p": 0.034}}, "ground_state": {"method": "r²SCAN", "program": "our DFT code", "energy_above_hull_meV_per_atom": 26, "magnetic_order": "none"}, "notes_on_the_results": {"notes": ["Within 1.5 eV of the Fermi level the density of states, per eV and atom and averaged over about 0.1 eV, is highest (0.92) at −1.10 eV. It stays above half of that from −1.38 to −0.88 eV. Within 1.5 eV of the Fermi level it is lowest (0.18) at −0.45 eV.", "The remaining notes are on the crystal's structure and ground state.", "The crystal lies 26 meV per atom above another structure of this formula, one built by analogy with a form of Ce₅Pb₃O, in space group I4/mcm."]}, "run_times": {"this_property": ["Our DFT code, r²SCAN single point with density of states (18 atoms, 150 k-points, 891-point k-mesh for the density of states): 2.1 min on 16 vCPUs (Intel Xeon)."]}}